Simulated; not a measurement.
{"material": "Fd-3m TiW(111) [bcc (111)] on Fm-3m Na₂Te(111)", "family": "metals on semiconductors and insulators", "design": {"substrate": "Na2Te", "film": "TiW", "fit": 1}, "method": "One abrupt interface between two stoichiometric slabs in vacuum, at 0 K, with the film strained to the substrate. Indices are on the axes of each space group's standard setting. Each crystal was relaxed beforehand in r²SCAN+rVV10 in VASP. The learned potential PET-MAD ranked its faces and endings, and with D3 chose the arrangement, and but for magnetic metals and some other magnets set the film's thinning and inner displacements and each slab's far face, which DFT holds as they are. r²SCAN+rVV10 in our DFT code (PAW, 480 eV, dipole correction) relaxed up to 6 Å on each side of the interface, and the same atoms of each slab alone, for up to three pairs of endings. The values are those of the pair with the highest work of separation less the cost of its two cuts, which is the potential's less what the bare slabs gain in DFT. Band edges are those of the unstrained bulk crystals in HSE06, plus any spin–orbit shift from r²SCAN in VASP, lined up by the atoms' potentials in each slab's middle, and followed to the interface along any field there.", "check_against_measurements": {"summary": "The barriers were compared with published measurements on 249 pairs, whatever face was measured and with a pair's two barriers related by its measured gap, and were 0.45 eV off for electrons and 0.53 for holes (root mean square), with the largest misses on wide gaps. Their differences between two substrates under one metal beat predicting none, though for electrons only narrowly without the gaps of over 5 eV, but those between two metals on one substrate didn't: they were 0.44 eV off against 0.38, though 70% of those measured at 0.2 eV or more had the right sign. The works were compared with those of 62 pairs, mostly from liquid drops on ceramics or glass and then raised by 28% (the median by which the solid metals' calculated surface energies exceed their liquids' measured surface tensions), and were 0.76 J/m² too high on average, most of all on nitrides, SiC and diamond, and their differences were worse than predicting none (1.04 against 0.54 J/m²). The dipole is unchecked. Where two metals' barriers were calculated to differ by 0.65 eV or more, the measured difference was typically a third of that, so a ranking of metals is the calculation's, and may not hold in real contacts. The 25 electron barriers that were calculated at 0.6 eV or less, with 1.5 eV or more for holes, were 0.5 eV too low on average. About a fifth of the library was added after this comparison: most of its magnets, ordered alloys and semimetals, every crystal of over 24 atoms, and those with Pr, Nd or a noble gas. Eleven electron barriers with those metals, seven of them Cr's, were then 0.77 eV off, or 0.43 without Cr on BN, which was 2.2 eV too low. Three more were stopped unfinished.", "properties": {"electron barrier": {"bar": "missed, with an error in a change of substrate of 0.63 eV, against a bar of 0.40 and 1.31 for predicting no change", "least_change_taken_as_resolved": "0.65 eV"}, "hole barrier": {"bar": "missed, with an error in a change of substrate of 0.80 eV, against a bar of 0.40 and 1.71 for predicting no change", "least_change_taken_as_resolved": "0.8 eV"}}, "failed": {"a barrier's change between two metals on one substrate": "an error of 0.44 eV, against a bar of 0.40 and 0.38 for predicting no change", "work of separation": "an error in a change of 1.04 J/m², against a bar of 0.45 and 0.54 for predicting no change"}}, "known_limit": "Against measurements of liquid metals on crystals with a gap, this method's works of separation did worse than predicting no change. They are those of ideal, clean faces, and can be many times the measured ones, above all on diamond, SiC and nitrides. Our DFT code often warns that a k-mesh, which is shifted off Γ, lacks the crystal's symmetry. For 107 bulk crystals with that warning, the HSE06 gaps were within 0.1 eV of VASP's. Its effect on the slabs is untested.", "warnings": ["Under this face, TiW's ordered cell has planes with unlike shares of Ti and W, where a random alloy's are alike. So its bare levels and the values belong to this ordering and ending, and needn't be the alloy's.", "TiW is a small ordered cell, which stands for a crystal whose mixed atoms are usually disordered.", "Nothing tests how far the two crystals would react in time, or whether this interface could be grown. Other faces, endings or oxygen contents can give very different values."], "caution": "Some of these results are doubtful; see the notes after them.", "substrate": {"formula": "Na2Te", "space_group": "Fm-3m", "lattice_lengths_A": [7.223, 7.223, 7.223], "face": "(111)", "cells_in_the_ending": 1, "outer_planes_before_relaxing": "Na, Te at 1.0 Å, Na at 2.1 Å", "on_the_relaxed_bare_face": "each element's outermost atom lies at a depth of 0.0 Å for Na and 0.8 Å for Te", "hse06_gap_eV": 2.72, "r2scan_rvv10_gap_without_spin_orbit_coupling_eV": 2.66, "spin_orbit_coupling_included": true, "bare_ionisation_energy_eV": 4.41, "bare_electron_affinity_eV": 1.69}, "film": {"formula": "TiW", "space_group": "Fd-3m", "lattice_lengths_A": [6.341, 6.341, 6.341], "face": "(111)", "cells_in_the_ending": 1, "outer_planes_before_relaxing": "Ti, W at 0.9 Å, W at 1.8 Å, Ti at 2.7 Å", "on_the_relaxed_bare_face": "each element's outermost atom lies at a depth of 0.0 Å for Ti and 1.0 Å for W", "note": "The lattice lengths are the unstrained crystal's, and the bare levels the strained film's.", "bare_work_function_eV": 3.27}, "fit": "4 cells of TiW(111) on 3 of Na₂Te(111), with [1-10] along [1-21], in 67.8 Å² and 109 atoms; the film is strained by −1.4% and −1.4% in the plane and +1.5% along its normal", "values": {"electron_barrier_eV": 0.12, "hole_barrier_eV": 2.6, "work_of_separation_J_per_m2": 0.78, "shortest_distance_across_A": 2.97, "interface_dipole_eV": 1.46}, "standard_errors": {}, "definitions": {"electron_barrier_eV": "The substrate's conduction edge less the Fermi level.", "hole_barrier_eV": "The Fermi level less the substrate's valence edge.", "work_of_separation_J_per_m2": "The energy to part the interface into two relaxed slabs, with the film still strained.", "shortest_distance_across_A": "The shortest distance between an atom of the substrate and one of the film.", "interface_dipole_eV": "How far joining raises the film's levels against the substrate's, from where a common vacuum level puts them."}, "search": ["the learned potential PET-MAD, with D3's dispersion, relaxed 30 placings of 3 pairs of endings, and has a work of separation of 1.10 J/m² for this one", "Na₂Te ends, before relaxing and in one cell of its face, in Na, Te at 1.0 Å, Na at 2.1 Å", "TiW ends, before relaxing and in one cell of its face, in Ti, W at 0.9 Å, W at 1.8 Å, Ti at 2.7 Å", "TiW's indices are on its ordered cell's axes, and its (111) is the (111) face of its parent bcc"], "other_endings": ["in the same DFT with TiW ending in Ti, Ti at 0.9 Å, W at 1.8 Å, W at 2.7 Å, which ranks 0.13 J/m² behind: electron barrier 0.02 eV, hole barrier 2.70 eV, dipole +1.66 eV and work of separation 0.95 J/m², with a bare work function of 3.37 eV for TiW and Ti–Te nearest across (its joined cell's furthest atom, of Na, moved 1.38 Å; less sure, for charge in r²SCAN's own bands and a rearranged joined cell)", "in the same DFT with TiW ending in W, W at 0.9 Å, Ti at 1.8 Å, Ti at 2.7 Å, which ranks 0.29 J/m² behind: electron barrier 0.25 eV, hole barrier 2.47 eV, dipole +2.47 eV and work of separation 0.80 J/m², with a bare work function of 4.41 eV for TiW and W–Na nearest across (its joined cell's furthest atom, of Na, moved 1.25 Å; less sure, for a rearranged joined cell)"], "bonding": "shortest distance across 2.97 Å (Ti–Na, the film's atom first); contacts within 1.17 times their covalent radii and 0.7 Å of both atoms' shortest: Ti–Na 13.3 per nm² at 2.97–3.46 Å, Ti–Te 5.9 per nm² at 3.03–3.11 Å, W–Na 8.9 per nm² at 3.14–3.48 Å", "structure": {"cell_A": [[0.0, 8.847, 0.0], [-7.662, -4.423, 0.0], [0.0, 0.0, 48.0]], "symbols": "Na Te Na Na Te Na Na Te Na Na Te Na Na Te Na Na Te Na Na Te Na Na Te Na Na Te Na Na Te Na Na Te Na Na Te Na Na Te Na Na Te Na Na Te Na Ti W W Ti Ti W W Ti Ti W W Ti Ti W W Ti Ti W W Ti Ti W W Ti Ti W W Ti Ti W W Ti Ti W W Ti Ti W W Ti Ti W W Ti Ti W W Ti Ti W W Ti Ti W W Ti Ti W W Ti Ti W W Ti", "substrate_atoms": 45, "positions_from_the_learned_potential_A": [[-2.55, 1.48, 6.99], [-5.1, 2.95, 7.86], [-5.1, 0.01, 8.96], [-5.11, 2.95, 11.02], [-5.11, 0.0, 12.07], [-2.55, 1.47, 13.12], [-5.11, 0.0, 15.2], [-2.55, 1.47, 16.24], [-5.11, 2.95, 17.29], [-2.55, 1.47, 19.37], [-5.11, 2.95, 20.41], [-5.06, 0.01, 21.39], [-5.26, 2.9, 23.53], [-5.07, 0.11, 25.03], [-2.52, 1.7, 25.13], [-5.11, -2.95, 6.99], [-7.66, -1.47, 7.86], [-7.65, -4.42, 8.96], [-0.0, 2.95, 11.02], [0.0, 0.0, 12.07], [-5.11, -2.95, 13.12], [0.0, 0.0, 15.2], [-5.11, 5.9, 16.24], [0.0, 2.95, 17.29], [-5.11, 5.9, 19.37], [0.0, 2.95, 20.41], [-7.65, 4.42, 21.38], [-7.55, -1.48, 23.37], [-7.62, -4.36, 24.67], [-4.83, 6.0, 25.48], [-7.66, 1.48, 6.99], [-2.55, 7.37, 7.86], [-2.55, 4.43, 8.96], [-2.56, 7.37, 11.02], [-2.55, 4.42, 12.07], [-0.0, 5.9, 13.12], [-2.55, 4.42, 15.2], [0.0, 5.9, 16.24], [-2.55, 7.37, 17.29], [0.0, 5.9, 19.37], [-2.55, -1.47, 20.41], [-2.58, 4.42, 21.19], [-2.37, 7.33, 23.56], [-2.7, 4.4, 24.18], [-0.34, 4.6, 25.85], [-3.08, 4.23, 41.01], [-0.53, 4.22, 39.99], [-1.81, 6.44, 39.28], [-3.09, 4.23, 38.29], [-0.53, 4.23, 37.33], [-1.81, 6.44, 36.42], [-3.09, 4.23, 35.51], [-0.53, 4.23, 34.58], [-1.81, 6.45, 33.65], [-3.09, 4.23, 32.72], [-0.53, 4.23, 31.79], [-1.79, 6.45, 30.89], [-3.07, 4.24, 29.95], [-0.5, 4.22, 28.95], [-1.77, 6.41, 28.24], [-7.01, 2.7, 27.04], [-3.08, -0.19, 41.01], [-0.53, -0.2, 39.99], [-1.81, 2.02, 39.28], [-3.09, -0.19, 38.29], [-0.53, -0.19, 37.33], [-1.81, 2.02, 36.42], [-3.09, -0.19, 35.51], [-0.53, -0.19, 34.58], [-1.81, 2.02, 33.65], [-3.09, -0.19, 32.72], [-0.54, -0.19, 31.84], [-1.81, 2.0, 30.92], [-3.15, -0.21, 29.93], [-0.57, -0.2, 29.1], [-1.86, 2.02, 28.28], [-7.26, -2.82, 27.19], [-6.92, 2.02, 41.01], [-4.36, 2.01, 39.99], [-5.64, 4.23, 39.28], [-6.92, 2.02, 38.29], [-4.36, 2.02, 37.33], [-5.64, 4.23, 36.42], [-6.92, 2.02, 35.51], [-4.36, 2.02, 34.58], [-5.64, 4.23, 33.65], [-6.92, 2.02, 32.72], [-4.37, 2.02, 31.8], [-5.65, 4.24, 30.91], [-6.87, 2.0, 29.86], [-4.38, 1.99, 28.94], [-5.58, 4.27, 28.3], [-3.05, 4.21, 27.21], [-6.92, -2.4, 41.01], [-4.36, -2.41, 39.99], [-5.64, -0.2, 39.28], [-6.92, -2.4, 38.29], [-4.36, -2.4, 37.33], [-5.64, -0.19, 36.42], [-6.92, -2.4, 35.51], [-4.36, -2.4, 34.58], [-5.64, -0.19, 33.65], [-6.92, -2.4, 32.72], [-4.36, -2.39, 31.79], [-5.65, -0.18, 30.83], [-6.91, -2.37, 29.9], [-4.36, -2.35, 28.93], [-5.63, -0.19, 28.01], [-2.95, -0.32, 27.25]], "relaxed_positions_A": [[-2.55, 1.48, 6.99], [-5.1, 2.95, 7.86], [-5.1, 0.01, 8.96], [-5.11, 2.95, 11.02], [-5.11, 0.0, 12.07], [-2.55, 1.47, 13.12], [-5.11, 0.0, 15.2], [-2.55, 1.47, 16.24], [-5.11, 2.95, 17.29], [-2.55, 1.47, 19.37], [-5.11, 2.95, 20.41], [-5.03, -0.0, 21.54], [-5.3, 2.9, 23.58], [-5.11, 0.08, 24.87], [-2.49, 1.66, 25.23], [-5.11, -2.95, 6.99], [-7.66, -1.47, 7.86], [-7.65, -4.42, 8.96], [-0.0, 2.95, 11.02], [0.0, 0.0, 12.07], [-5.11, -2.95, 13.12], [0.0, 0.0, 15.2], [-5.11, 5.9, 16.24], [0.0, 2.95, 17.29], [-5.11, 5.9, 19.37], [0.0, 2.95, 20.41], [-7.67, 4.42, 21.48], [-7.57, -1.48, 23.43], [-7.59, -4.31, 24.74], [-4.91, 6.04, 25.67], [-7.66, 1.48, 6.99], [-2.55, 7.37, 7.86], [-2.55, 4.43, 8.96], [-2.56, 7.37, 11.02], [-2.55, 4.42, 12.07], [0.0, 5.9, 13.12], [-2.55, 4.42, 15.2], [0.0, 5.9, 16.24], [-2.55, 7.37, 17.29], [0.0, 5.9, 19.37], [-2.55, -1.47, 20.41], [-2.59, 4.43, 21.32], [-2.4, 7.34, 23.79], [-2.78, 4.39, 24.29], [-0.41, 4.64, 25.97], [-3.31, 4.29, 41.17], [-0.76, 4.28, 40.16], [-2.04, 6.5, 39.45], [-3.31, 4.29, 38.46], [-0.76, 4.29, 37.5], [-2.04, 6.5, 36.59], [-3.32, 4.29, 35.67], [-0.76, 4.29, 34.74], [-2.04, 6.5, 33.82], [-3.32, 4.29, 32.89], [-0.76, 4.29, 31.97], [-1.99, 6.52, 31.05], [-3.25, 4.28, 30.07], [-0.73, 4.28, 29.07], [-1.99, 6.49, 28.36], [-7.14, 2.74, 27.24], [-3.31, -0.14, 41.17], [-0.76, -0.14, 40.16], [-2.04, 2.07, 39.45], [-3.31, -0.13, 38.46], [-0.76, -0.14, 37.5], [-2.04, 2.08, 36.59], [-3.32, -0.13, 35.67], [-0.76, -0.13, 34.74], [-2.04, 2.08, 33.82], [-3.32, -0.13, 32.89], [-0.74, -0.13, 31.97], [-2.02, 2.06, 31.08], [-3.41, -0.16, 30.11], [-0.82, -0.15, 29.19], [-2.06, 2.06, 28.42], [-7.41, -2.77, 27.34], [-7.14, 2.07, 41.17], [-4.59, 2.07, 40.16], [-5.87, 4.28, 39.45], [-7.15, 2.08, 38.46], [-4.59, 2.08, 37.5], [-5.87, 4.29, 36.59], [-7.15, 2.08, 35.67], [-4.59, 2.08, 34.74], [-5.87, 4.29, 33.82], [-7.15, 2.08, 32.89], [-4.59, 2.08, 31.96], [-5.84, 4.31, 31.08], [-7.1, 2.08, 29.99], [-4.56, 2.07, 29.13], [-5.78, 4.34, 28.48], [-3.18, 4.22, 27.32], [-7.14, -2.35, 41.17], [-4.59, -2.36, 40.16], [-5.87, -0.14, 39.45], [-7.15, -2.35, 38.46], [-4.59, -2.35, 37.5], [-5.87, -0.14, 36.59], [-7.15, -2.35, 35.67], [-4.59, -2.35, 34.74], [-5.87, -0.13, 33.82], [-7.15, -2.35, 32.89], [-4.58, -2.33, 31.96], [-5.89, -0.12, 31.02], [-7.12, -2.33, 30.04], [-4.56, -2.33, 29.1], [-5.89, -0.12, 28.31], [-3.41, -0.25, 27.43]], "largest_force_eV_per_A": 0.055}, "notes_on_the_results": {"warnings": ["The joined cell has rearranged, moving an atom of Na in Na₂Te by 1.4 Å, and another search could end elsewhere."]}, "run_times": ["structure search with the learned potential PET-MAD and D3 (109 atoms): 149 s on 16 vCPUs (AMD EPYC).", "r²SCAN+rVV10 potentials and edges of a bulk crystal in our DFT code (3 atoms): 5 s on 16 vCPUs (AMD EPYC).", "HSE06 band edges of a bulk crystal in our DFT code (3 atoms): 6 s on 16 vCPUs (AMD EPYC).", "r²SCAN+rVV10 relaxation of a slab in our DFT code, 7 runs (45 to 109 atoms): 34 to 1,388 s each on 16 vCPUs (Intel Xeon).", "r²SCAN+rVV10 single point of a slab in our DFT code, 7 runs (45 to 109 atoms): 40 to 1,117 s each on 16 vCPUs (AMD EPYC, Intel Xeon)."]}